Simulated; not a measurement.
{"formula": "Cs2TlLuF6", "space_group": "Fm-3m", "property": "Bader charges", "method": {"name": "r²SCAN, with Bader's analysis of the density", "program": "our DFT code", "known_error": "In our tests on over 100 crystals, our DFT code's and VASP's mean charges of an element differed by 0.01 e in the median, and by about 0.3 e at most, in perchlorates, where our DFT code's match a calculation with all the electrons."}, "notes": ["A Bader charge is not an oxidation state: in a salt it's usually smaller, and in an alloy it also counts how the atoms share the space.", "Our own script averages the atoms' charges, and gives any maximum of the density on a bond between two like atoms of a non-metal or metalloid to those atoms.", "The values leave out spin–orbit coupling.", "The remaining notes are on the crystal's structure and ground state.", "Without spin–orbit coupling, the gap in r²SCAN of a halide of Tl or Pb is typically about 10% too narrow.", "With spin–orbit coupling a gap in r²SCAN is usually too narrow, so it needn't be nearer the real one than the gap without."], "structure": {"cell": {"a": 9.57}, "sites": [["Cs", "8c", 0.25, 0.25, 0.25], ["Tl", "4a", 0, 0, 0], ["Lu", "4b", 0.5, 0.5, 0.5], ["F", "24e", 0.278, 0, 0]], "relaxed_in": "r²SCAN", "starting_structure": "a guess, made by putting other elements into another crystal's structure, and relaxing or resizing it with learned potentials"}, "values": {"mean_charges_e": {"Cs": 0.92, "Tl": 0.88, "Lu": 2.32, "F": -0.84}, "mean_basin_volumes_Å3": {"Cs": 37.8, "Tl": 27.5, "Lu": 11.6, "F": 17.4}}, "ground_state": {"method": "r²SCAN", "program": "our DFT code", "energy_above_hull_meV_per_atom": 8, "magnetic_order": "none"}, "run_times": {"this_property": ["Our DFT code, r²SCAN single point with Bader charges (10 atoms, 6×6×6 k-mesh): 11 s on 4 vCPUs (Intel Xeon)."]}}